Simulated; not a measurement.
{"reaction": "GeCl4 + CH3 → GeCl3 + CH3Cl", "what": "Abstraction in the gas: CH3 takes Cl from Ge.", "about": "One reaction of two uncharged molecules in the gas. The first is a precursor for atomic layer or chemical vapour deposition, a fragment of one or the product of its earlier exchanges, and the other a co-reactant, etchant, by-product or radical that it may meet. Such reactions run where doses overlap, and are only analogues of those on a surface. The reaction was listed by rule, so the same pair may react faster in another way, and its molecules may never have been made. Each is taken as a monomer, though some, such as BH3 and many of Al's, dimerise. Formulas show which atoms are joined, and no multiple bonds.", "method": {"program": "PySCF 2.15.1, in Gaussian basis sets with density fitting. Elements beyond Kr have scalar-relativistic core potentials, and lighter ones no relativity.", "search": "The learned potential OrbMol-v2 searched each molecule's shapes, conformers and spins. It sought the path from random guesses with the bonds half made, and by drawing the free molecules together, and followed each saddle down on both sides. Isomers of one complex are taken to interconvert freely.", "structures": "The lowest few forms of each molecule and the lowest path's saddles were relaxed in ωB97X-D3(BJ), in def2-TZVP with def2-SVP on C and H. So were that path's intermediates, and the reactants' complex and the deepest one where the potential binds them by over 34 kJ/mol, in one whole spin. That functional also gave the harmonic vibrations (by finite differences), the dipoles, the Mayer bond orders and the Hirshfeld charges, whose free atoms are spherical, spin-restricted Hartree–Fock ones.", "energies": "Single points on those structures in def2-TZVPD, with no counterpoise correction. ωB97M-V is the main method, and each molecule has the spin that is lowest in it. Open shells are unrestricted, and so is a singlet saddle, pair's complex or molecule with a partly filled d shell, where ωB97X-D3(BJ) finds that lower. Those states were tested for stability only in that functional, from which the others start. The d⁰ molecules of Cr, Ru and Os were tested too, unless a doubt says otherwise, but are taken as open shells only where all four functionals prefer that by 8 kJ/mol or more, since exact exchange favours it. Other singlet molecules are restricted and untested. r²SCAN has no exact exchange, and usually puts barriers too low. Spin–orbit coupling is left out, but for the levels of free O, OH and halogen atoms, which are from separate first-order PBE0 runs in our DFT code.", "CCSD(T)": "On restricted Hartree–Fock orbitals with a frozen core, in def2-TZVPP, plus MP2's change on going to def2-QZVPP. It isn't extrapolated to a complete basis. Transition metals' outer s and p shells, and the d shells of Ga to Br and In to I, are correlated in these valence bases with no counterpoise correction, which overbinds their saddles and complexes (by up to 26 kJ/mol, or 39%, in a few tests in MP2).", "thermal_terms": "Ideal gases at 1 bar, of rigid rotors with unscaled harmonic vibrations, each in one conformer. The entropy of modes under about 100 cm⁻¹ is damped by Grimme's formula. All the methods share these terms.", "rates": "Transition-state theory from the free reactants over each saddle, with Eckart's tunnelling. That is in series with their meeting, as hard spheres 5 Å across, and with the products' parting, by detailed balance with such a meeting (or for a single product, with its falling apart at kT/h). They're forward rates, in the limit of high pressure, with any complex in a steady state. An error of 10 kJ/mol changes one eightfold at 300 °C. The shared entropies' error can be tenfold too, and isn't in the spread."}, "known_errors": ["Against measurements on small molecules, ωB97M-V missed three of our five marks. Its reaction enthalpies are off by 7 kJ/mol on average (8%) in 27 cases with no transition metal, which passed, and by 20 (24%) in 14 with one, which missed. Its 16 rates of abstraction are off threefold on average, which passed. Its 12 other rates are off twentyfold, and their changes between like cases by 106%, which missed. The worst are its only two of transition metals: Ti(NMe2)4 with NH3 is ten million times too slow, for no known reason, and Fe(CO)4 with H2, which changes spin, 20,000 times too fast. Its 20 activation energies are off by 7 kJ/mol (42%), which missed. In that order CCSD(T), which lacks that Ti case, is off by 6%, 16%, elevenfold, eightfold and 21%. Four more cases have no calculated rate. Nearly all the rates are of silanes and germanes, and none is of Mo, W, Ru, Rh or Ir, nor of an exchange between centres, a silylation, an addition to an oxo or a transfer of O.", "In 47 random cases with a rate, most of them small, a separate search from other random starts gave one over ten times higher in 1 (2%), by 300,000 times, and over ten times lower in 2.", "DFT refines only the potential's lowest saddle for a stage, unless that fails. "], "molecules": {"GeCl4": {"spin": "singlet", "reacting_bonds": ["Ge–Cl 2.11 Å, order 1.12"], "charges_e": ["Ge +0.42"], "dipole_D": 0.0, "symmetry_number": 12}, "CH3": {"spin": "doublet", "dipole_D": 0.0, "symmetry_number": 6}, "GeCl3": {"spin": "doublet", "dipole_D": 1.22, "symmetry_number": 3}, "CH3Cl": {"spin": "singlet", "reacting_bonds": ["C–Cl 1.77 Å, order 0.97"], "charges_e": ["C -0.08"], "dipole_D": 1.95, "symmetry_number": 3}}, "reaction_enthalpy_at_298_K_kJ_mol": {"ωB97M-V": 25.9, "PW6B95-D3(BJ)": 18.0, "PBE0-D3(BJ)": 24.6, "r²SCAN-D4": 36.4, "CCSD(T)": 42.5, "range": "24.5 kJ/mol, 83% of their mean size", "signs": "agree"}, "of_which_zero_point_kJ_mol": 16.6, "reaction_entropy_at_298_K_J_mol_K": 26.2, "ωB97M-V_reaction_free_energy_at_1_bar_kJ_mol": {"100 °C": 16.2, "200 °C": 14.1, "300 °C": 12.2, "400 °C": 10.6}, "paths": [{"whole_spin": "doublet", "tries": 192, "path": "The lowest found. A lower one may exist.", "stages": [{"saddle_between": "the reactants' complex and the products' complex, by descents in DFT", "imaginary_mode_cm-1": "484i", "enthalpy_over_the_free_reactants_at_298_K_kJ_mol": {"ωB97M-V": 73.0, "PW6B95-D3(BJ)": 52.9, "PBE0-D3(BJ)": 52.5, "r²SCAN-D4": 51.0, "CCSD(T)": 79.8, "range": "28.8 kJ/mol, 47% of their mean size", "signs": "agree"}, "of_which_zero_point_kJ_mol": 11.6, "entropy_at_298_K_J_mol_K": -116.1, "parting": ["Ge–Cl 2.33 Å, order 0.75"], "forming": ["C–Cl 2.07 Å, order 0.50"], "charge_on_the_first_reactants_atoms_e": -0.11, "spin_on_them": 0.54, "structure_Å": "Cl 0.00 0.00 0.00; Ge -0.95 1.42 1.28; Cl -1.43 3.14 0.13; Cl -2.86 0.51 2.25; Cl 0.46 1.99 2.79; C -4.56 -0.32 3.09; H -4.34 -0.31 4.16; H -4.61 -1.31 2.63; H -5.35 0.37 2.77"}]}], "rates": {"°C": [100, 200, 300, 400], "log10_rate_constant_cm3_per_molecule_and_s": {"ωB97M-V": [-22.8, -20.6, -19.2, -18.2], "PW6B95-D3(BJ)": [-20.0, -18.4, -17.3, -16.6], "PBE0-D3(BJ)": [-19.9, -18.3, -17.3, -16.6], "r²SCAN-D4": [-19.7, -18.2, -17.2, -16.5], "CCSD(T)": [-23.7, -21.3, -19.8, -18.7], "range": [4.0, 3.1, 2.6, 2.2]}, "ωB97M-V_log10_chance_per_collision": [-13.5, -11.4, -10.0, -9.1], "ωB97M-V_limited_at_300_°C_by": "a saddle", "ωB97M-V_tunnelling_factor_at_the_highest_saddle": [1.2, 1.1, 1.1, 1.0]}, "run_times": ["search over shapes, conformers and spins, with the learned potential OrbMol-v2, 4 runs (4 to 5 atoms): 12 to 14 s each on 4 vCPUs (AMD EPYC).", "ωB97X-D3(BJ) relaxations and vibrations, and single points in four functionals, in PySCF, 2 runs (4 to 5 atoms): 176 to 189 s each on 8 vCPUs (AMD EPYC).", "ωB97X-D3(BJ) relaxations and vibrations, and single points in four functionals, in PySCF, 2 runs (4 to 5 atoms): 17 to 38 s each on 4 vCPUs (AMD EPYC).", "search for a reaction's path, with the learned potential OrbMol-v2, 2 runs (9 atoms): 117 to 225 s each on 16 vCPUs (AMD EPYC, Intel Xeon).", "ωB97X-D3(BJ) saddle search and vibrations, and single points in four functionals, in PySCF (9 atoms): 1,459 s on 8 vCPUs (AMD EPYC).", "CCSD(T) in a triple-zeta basis, and MP2 in that and a quadruple-zeta one, in PySCF (9 atoms): 3,086 s on 16 vCPUs (AMD EPYC).", "CCSD(T) in a triple-zeta basis, and MP2 in that and a quadruple-zeta one, in PySCF, 2 runs (4 to 5 atoms): 247 to 482 s each on 8 vCPUs (AMD EPYC).", "CCSD(T) in a triple-zeta basis, and MP2 in that and a quadruple-zeta one, in PySCF, 2 runs (4 to 5 atoms): 11 to 18 s each on 4 vCPUs (AMD EPYC)."]}